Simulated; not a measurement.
{"film": "amorphous In–Ga oxide (In:Ga = 1:5)", "defect": "one F in place of an O", "series": "F atoms in place of O in amorphous In–Ga oxide (In:Ga = 1:5), from site to site", "method": "Plane-wave PAW DFT in our DFT code, at the one k-point (¼, ¼, ¼) and at the film's own fixed lattice. r²SCAN found the structures, with the middle of a smooth cutoff at 330 eV in the searches and then at 540 eV. HSE06, DD-PBE0 and HISS are single points at those structures, at 510 eV. DD-PBE0 has 1/ε∞ = 0.298 of exact exchange, by the film's calculated ε∞, and HISS is a double range-separated hybrid. An even number of electrons was relaxed without spin, and then tested for a lower magnetic state in r²SCAN, but not in the hybrids. \"HSE06, relaxed\" is no single point, but has each structure converged again in HSE06. At each charge DFT relaxed starting structures about the site. Where a first round of those gave a form of the wanted sort, with an even number of electrons, a learned potential proposed more. The lowest form of that sort was taken, which needn't be the lowest in the cell. Where hops were searched, it then settled, step by step, into any lower minimum that it reaches with its charge kept, either over less than 0.2 eV or, if that minimum is no hop away, by a way no higher than its lowest hop. The film wasn't annealed about it. At +1 it's the ion F⁻ at the chosen O's site, or within 2.5 Å of it. At −1, r²SCAN searched for a form that traps two further electrons on metals, of which one lies within 4.2 Å of that site or of the ion. Where there is none, or the level (+1/−1) lies over the conduction edge, it's a shallow donor as far as this search shows, and any such trap is at most metastable. Its starts had the ion at or beside its site, so that form and level are for an ion that has had no time to diffuse away. Parting into a neutral vacancy and a distant ion is often lower, and is estimated apart, where both were calculated. That adds the vacancy's formation energy to that of the added ion that is its cell's lowest in r²SCAN, with no interaction or barrier. Charge 0 wasn't searched, since all three traps of one electron that we tested gave it to the band in a larger cell. A hop moves the defect by over 1.5 Å, or changes which anions are bonded to each other. It keeps its charge all the way, and in r²SCAN has a barrier back of at least 0.15 eV. Ways on which the charge leaves for a band weren't aimed at, and don't count. A move of under 2.5 Å counts only if the ion both loses a metal and gains one. Changing places with an O was hardly searched. A hop may only cross the void that it's in, and leaving that can take several times as much, so the lowest doesn't show how mobile it is. Its hops were aimed at places between the film's atoms. Most leave its own site vacant, though an O may move in. Those by way of a second vacancy, which may be far lower, weren't searched. A hop's barrier is r²SCAN's highest saddle over the start, with no zero-point energy or correction for images. Where it has several, those within 0.1 eV of that one were tested too, and some lower ones, as where its prefactor is large. Its rate adds the waiting time over any of them that lengthens the wait by a quarter or more in some method. An untested one may still be the slowest. A rate is along that one way, and counts no time in any minimum but the start. A hop's end may fall further. A single hop may be undone, so these aren't the activation energies of diffusion. Climbing-image nudged elastic bands (NEBs) ran towards the likeliest neighbouring minima. A saddle was sought at each hump, and any that converged was relaxed down both sides, until saddles, or NEBs with no hump, joined the two ends, or a few rounds had run. The lowest hops found are given, with each sort of end in turn. Rates are from harmonic transition-state theory with quantum modes and no thermal expansion, times Skodje and Truhlar's tunnelling factor for a parabolic barrier. A prefactor is one saddle's rate divided by exp(−barrier/kT), so it includes the zero-point energy, which the barrier leaves out. Every method's rate has r²SCAN's prefactor, in which any other mode within 15 cm⁻¹ of zero counts as 15. The modes are the whole cell's, at the lower cutoff. Structures and charges are r²SCAN's. A way that was still unjoined after a few rounds of NEBs was dropped, unless those put it under every joined hop, in which case more were run. In, Ga and Zn count as bonded to O, F or N within 2.65, 2.35 and 2.5 Å, and to Cl within 0.35 more. Two anions are bonded within 2.1 Å, or 2.3 with Cl. A metal's count of O leaves out an added O₂. Its bond to O is broken or made if it passes that length by 0.15 Å on both sides.", "film's_making": "The film is modelled by 8 cubic, periodic and stoichiometric cells of 180 atoms, with no surface and no hydrogen of their own. A learned potential cooled each from a melt, at 10 K/ps from 1,900 to 700 K, at no pressure. r²SCAN relaxed the cells to zero pressure, though a cube keeps a shear stress of about 1 GPa, and aged them: it put a vacancy (neutral, and +2) or a proton at each O, or a hydride beside each metal atom, relaxed, undid that and relaxed again, and kept any form that was over 0.04 eV lower with no O–O or metal–metal bond. A wider search can still find lower ones. A sputtered or ALD film isn't made so, and its structure may differ.", "known_errors": "At 14 sites of seven such defects in two compositions, r²SCAN's search was repeated with about twice the starts and paths. Two, of F and Cl in an O's place, found lower starts and hadn't ended. Of the others' 14 lowest barriers, eight stayed within 0.05 eV, and six fell, by 3 to 23%, so a lower hop is often missed. Converged again in cells four times as large, in r²SCAN at the lower cutoff, 13 barriers moved by 0.06 eV (root mean square; 4% of their mean), and one of them by about 20%. Another, which moves 26 atoms, didn't converge there. At the same structures, 94 r²SCAN barriers, none of them O₂'s, differed in VASP by 0.05 eV (root mean square; 4% of their mean), and the oxide ion's by 9%. Against the RPA at the same structures, 131 barriers of F, Cl, N₂ and the oxide ion differed by 8% in r²SCAN, 4% in HSE06, 5% in DD-PBE0 and 14% in HISS (root mean squares, over their mean of 1.3 eV). These defects' prefactors weren't tested, and nor was the harmonic approximation.", "lab_check": "We know of no measured barrier or rate that is surely this defect's, so these values are unchecked.", "cell": {"atoms": "In12 Ga60 O108", "side_Å": 12.98, "film's_density_g/cm³": 5.5}, "site": "cell 2, site 125 (Ga3), an O that was chosen at random, apart from its cell's others", "charges": [{"charge": "+1", "start": {"it_is": "a fluoride ion", "its_anions": [{"atom": "F", "its_metals_(and_how_many_O_each_has)": "Ga at 1.89 Å (3 O), Ga at 1.93 Å (4 O), Ga at 2.32 Å (4 O)", "Bader_charge_e": -0.78}]}, "search": "18 relaxations at neighbouring places, 10 NEBs and 7 saddles, some of which may be the same", "hops": [{"hop": "F moves to another place", "its_move_Å": 2.97, "its_metals": {"kept": "Ga", "lost": "Ga2", "gained": "In"}, "from_its_site_at_the_start_and_the_end_Å": [0.2, 3.2], "an_O_ends_within_1_Å_of_where_it_was": false, "saddles_on_the_way": 2, "film's_change": {"furthest_move": "F by 2.97 Å", "move_over_0.5_Å": "1 F and 1 O", "bonds_broken": "1 In–O and 1 Ga–O", "bonds_made": "2 Ga–O"}, "saddle": {"its_unstable_mode_moves_most": "F", "its_anions": [{"atom": "F", "its_metals_(and_how_many_O_each_has)": "Ga at 1.81 Å (4 O)", "Bader_charge_e": -0.77}], "atoms_within_3.5_Å_of_the_moving_F_xyz": "F 0.00 0.00 0.00; Ga 0.11 -1.76 0.41; O -0.73 -2.13 -1.27; O 1.76 1.23 1.46; O 1.16 -1.42 2.08; O -1.94 0.51 -2.25; Ga 2.99 0.48 0.18; O -1.36 -2.18 1.65; Ga 1.09 0.21 2.90; O -2.41 1.94 0.77; In -2.91 -1.27 0.68; Ga 1.51 2.92 0.62; Ga -2.88 1.60 -1.04; Ga -2.16 -1.30 -2.41", "imaginary_wavenumber_cm⁻¹": 128}, "end": {"it_is": "a fluoride ion", "its_anions": [{"atom": "F", "its_metals_(and_how_many_O_each_has)": "Ga at 1.95 Å (4 O), In at 2.18 Å (5 O)", "Bader_charge_e": -0.78}]}, "end_over_the_start_eV": {"r²SCAN": 0.96, "HSE06": 1.0, "DD-PBE0": 1.03, "HISS": 1.11, "HSE06, relaxed": 1.0}, "barrier_eV": {"r²SCAN": 1.53, "HSE06": 1.58, "DD-PBE0": 1.65, "HISS": 1.8, "HSE06, relaxed": 1.58}, "barrier's_range_across_methods": {"eV": 0.27, "percent_of_their_mean": 16}, "zero-point_change_eV": -0.04, "rates": {"100 °C": {"prefactor_THz": 5.9, "log10_of_the_rate_per_second": {"r²SCAN": -8.0, "HSE06": -8.6, "DD-PBE0": -9.5, "HISS": -11.6, "HSE06, relaxed": -8.6}, "range_in_decades": 3.6}, "250 °C": {"prefactor_THz": 4.8, "log10_of_the_rate_per_second": {"r²SCAN": -2.1, "HSE06": -2.6, "DD-PBE0": -3.2, "HISS": -4.7, "HSE06, relaxed": -2.6}, "range_in_decades": 2.6}, "400 °C": {"prefactor_THz": 4.4, "log10_of_the_rate_per_second": {"r²SCAN": 1.2, "HSE06": 0.8, "DD-PBE0": 0.3, "HISS": -0.8, "HSE06, relaxed": 0.8}, "range_in_decades": 2.0}}}], "barriers_of_the_other_hops_that_were_found,_in_r²SCAN_at_the_lower_cutoff_eV": [3.26], "notes": ["r²SCAN's search also met a minimum 0.44 eV under the start, with the defect 2.8 Å away and 2 of the atoms moved by over 0.5 Å."]}], "note_on_the_runs": "A run of rough relaxations has up to four, with the time of all and the steps of the longest.", "run_times": ["rough r²SCAN relaxations of a search, in our DFT code, 5 runs (180 atoms): 647 to 2,364 s each on 4 vCPUs (AMD EPYC 9755, Intel Xeon).", "rough r²SCAN bands, with their saddles and descents, in our DFT code, 10 runs (180 atoms): 597 to 1,973 s each on 4 vCPUs (AMD EPYC, AMD EPYC 9755, Intel Xeon).", "r²SCAN saddle search and single point, in our DFT code (180 atoms): 223 s on 8 vCPUs (AMD EPYC).", "single points in HSE06, DD-PBE0, HISS, with the search for lower states, in our DFT code, 2 runs (180 atoms): 39 to 40 s each on one H100.", "HSE06 saddle search and single point, in our DFT code (180 atoms): 26 s on one H100.", "r²SCAN relaxation and single point, in our DFT code (180 atoms): 248 s on 8 vCPUs (AMD EPYC 9755).", "HSE06 relaxation and single point, in our DFT code (180 atoms): 23 s on one H100.", "the whole cell's rough r²SCAN force constants, by finite differences, in our DFT code, 2 runs (180 atoms): 225 to 228 s each on one H100."]}